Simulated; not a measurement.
{"material": "Pmc2₁ AlInN₂(100) [wurtzite (11-20)] on P-3m1 La₂O₂S(01-11)", "family": "junctions of semiconductors and insulators", "design": {"substrate": "La2O2S", "film": "AlInN2", "fit": 1}, "method": "One abrupt interface between two stoichiometric slabs in vacuum, at 0 K, with the film strained to the substrate. Indices are on the axes of each space group's standard setting. Each crystal was relaxed beforehand in r²SCAN+rVV10 in VASP. The learned potential PET-MAD ranked its faces and endings, and with D3 chose the arrangement, and but for magnetic metals and some other magnets set the film's thinning and inner displacements and each slab's far face, which DFT holds as they are. r²SCAN+rVV10 in our DFT code (PAW, 480 eV, dipole correction) relaxed up to 6 Å on each side of the interface, and the same atoms of each slab alone, for up to three pairs of endings. The values are those of the pair with the highest work of separation less the cost of its two cuts, which is the potential's less what the bare slabs gain in DFT. Band edges are those of the unstrained bulk crystals in HSE06, plus any spin–orbit shift from r²SCAN in VASP, lined up by the atoms' potentials in each slab's middle, and followed to the interface along any field there.", "check_against_measurements": {"summary": "The valence offsets were compared with published measurements on 103 pairs, whatever face was measured, and the conduction offsets on 40, many of them derived from measured gaps. They were 0.91 and 0.93 eV off (root mean square). Half of the valence offsets were within 0.38 eV, but 19 missed by over 1 eV, and the worst by 3.9 eV. Sorted afterwards, those with a face that is said to be made neutral by a partly filled plane, or with a warning of a field, did no better than predicting no change, and those with a gap of over 6 eV were about 1.2 eV off. The work and the dipole are unchecked. About a fifth of the library was added after this comparison: most of its magnets, ordered alloys and semimetals, every crystal of over 24 atoms, and those with Pr, Nd or a noble gas.", "properties": {"valence offset": {"bar": "missed, with a mean error in a change of 0.92 eV, against a bar of 0.35 and 1.76 for predicting no change", "least_change_taken_as_resolved": "0.95 eV"}, "conduction offset": {"bar": "missed, with a mean error in a change of 0.70 eV, against a bar of 0.35 and 1.42 for predicting no change", "least_change_taken_as_resolved": "0.95 eV"}}}, "warnings": ["Under this face, AlInN₂'s ordered cell has planes with unlike shares of In and Al, where a random alloy's are alike. So its bare levels and the values belong to this ordering and ending, and needn't be the alloy's.", "AlInN₂ is a small ordered cell, which stands for a crystal whose mixed atoms are usually disordered. Its gap and band edges may differ from a random one's by a few tenths of an eV.", "Nothing tests how far the two crystals would react in time, or whether this interface could be grown. Other faces, endings or oxygen contents can give very different values."], "substrate": {"formula": "La2O2S", "space_group": "P-3m1", "lattice_lengths_A": [4.042, 4.042, 6.931], "face": "(01-11)", "cells_in_the_ending": 1, "outer_planes_before_relaxing": "O, LaS at 0.8 Å, La at 1.1 Å, O at 1.8 Å", "on_the_relaxed_bare_face": "each element's outermost atom lies at a depth of 0.0 Å for O, 0.5 Å for La and 0.6 Å for S", "hse06_gap_eV": 4.08, "r2scan_rvv10_gap_without_spin_orbit_coupling_eV": 3.34, "spin_orbit_coupling_included": true, "bare_ionisation_energy_eV": 5.66, "bare_electron_affinity_eV": 1.58}, "film": {"formula": "AlInN2", "space_group": "Pmc2_1", "lattice_lengths_A": [3.288, 5.762, 5.368], "face": "(100)", "cells_in_the_ending": 1, "outer_planes_before_relaxing": "Al₂N₂, In₂N₂ at 1.6 Å", "on_the_relaxed_bare_face": "each element's outermost atom lies at a depth of 0.0 Å for N, 0.3 Å for Al and 1.6 Å for In", "note": "The lattice lengths are the unstrained crystal's, and the bare levels the strained film's.", "hse06_gap_eV": 2.51, "r2scan_rvv10_gap_without_spin_orbit_coupling_eV": 1.75, "spin_orbit_coupling_included": true, "bare_ionisation_energy_eV": 6.8, "bare_electron_affinity_eV": 4.28}, "fit": "3 cells of AlInN₂(100) on 3 of La₂O₂S(01-11), with [01-1] along [1-213], in 94.2 Å² and 234 atoms; the film is strained by +2.0% and −0.5% in the plane and −0.4% along its normal", "values": {"valence_offset_eV": 0.37, "conduction_offset_eV": -1.2, "work_of_separation_J_per_m2": 1.59, "shortest_distance_across_A": 1.81, "interface_dipole_eV": 1.51, "alignment": "straddling (type I), with the lower conduction edge in AlInN₂ and the higher valence edge in AlInN₂"}, "standard_errors": {}, "definitions": {"valence_offset_eV": "The film's valence edge less the substrate's.", "conduction_offset_eV": "The film's conduction edge less the substrate's.", "work_of_separation_J_per_m2": "The energy to part the interface into two relaxed slabs, with the film still strained.", "shortest_distance_across_A": "The shortest distance between an atom of the substrate and one of the film.", "interface_dipole_eV": "How far joining raises the film's levels against the substrate's, from where a common vacuum level puts them."}, "search": ["the learned potential PET-MAD, with D3's dispersion, relaxed 32 placings of 2 pairs of endings, and has a work of separation of 1.62 J/m² for this one", "La₂O₂S ends, before relaxing and in one cell of its face, in O, LaS at 0.8 Å, La at 1.1 Å, O at 1.8 Å", "AlInN₂ ends, before relaxing and in one cell of its face, in Al₂N₂, In₂N₂ at 1.6 Å", "AlInN₂'s indices are on its ordered cell's axes, and its (100) is the (11-20) face of its parent wurtzite"], "other_endings": ["in the same DFT with AlInN₂ ending in In₂N₂, Al₂N₂ at 1.6 Å, which ranks 0.25 J/m² behind: valence offset +0.61 eV, conduction offset −0.96 eV, dipole +0.71 eV and work of separation 1.33 J/m², with a bare ionisation energy of 5.76 eV for AlInN₂ and In–O nearest across (its joined cell's furthest atom, of O, moved 0.69 Å)"], "bonding": "shortest distance across 1.81 Å (Al–O, the film's atom first); contacts within 1.17 times their covalent radii and 0.7 Å of both atoms' shortest: Al–O 3.2 per nm² at 1.81–1.84 Å, Al–S 2.1 per nm² at 2.42–2.53 Å, N–La 6.4 per nm² at 2.45–2.72 Å, Al–La 1.1 per nm² at 3.25 Å", "structure": {"cell_A": [[-2.021, 7.765, 0.0], [-12.127, 0.0, 0.0], [0.0, 0.0, 50.4]], "symbols": "O La S La O O La S La O O La S La O O La S La O O La S La O O La S La O O La S La O O La S La O O La S La O O La S La O O La S La O O La S La O O La S La O O La S La O O La S La O O La S La O O La S La O O La S La O In In N N Al Al N N In In N N Al Al N N In In N N Al Al N N In In N N Al Al N N In In N N Al Al N N In In N N Al Al N N In In N N Al Al N N In In N N Al Al N N In In N N Al Al N N In In N N Al Al N N In In N N Al Al N N In In N N Al Al N N In In N N Al Al N N In In N N Al Al N N In In N N Al Al N N In In N N Al Al N N In In N N Al Al N N In In N N Al Al N N", "substrate_atoms": 90, "positions_from_the_learned_potential_A": [[-4.05, 3.5, 6.9], [-6.07, 2.42, 7.44], [-4.04, 0.06, 7.49], [-4.04, 5.59, 7.85], [-6.06, 4.56, 8.61], [-6.07, 1.91, 9.78], [-4.05, 0.81, 10.51], [-4.04, 6.31, 10.72], [-6.06, 4.05, 10.9], [-4.04, 2.96, 11.61], [-4.04, 0.32, 12.9], [-4.04, 6.99, 13.65], [-6.06, 4.73, 13.82], [-4.04, 2.48, 13.98], [-6.06, 1.38, 14.74], [-4.04, 6.51, 16.02], [-6.06, 5.42, 16.78], [-4.04, 3.16, 16.94], [-6.06, 0.9, 17.11], [-6.06, 7.57, 17.86], [-6.04, 4.97, 19.14], [-4.05, 3.89, 19.92], [-6.09, 1.67, 20.07], [-6.03, 7.15, 20.24], [-4.02, 6.01, 21.01], [-3.95, 3.43, 22.29], [-6.17, 2.57, 23.1], [-8.1, 0.29, 23.47], [-3.82, 5.34, 23.5], [-6.01, 5.1, 23.93], [-12.13, 3.5, 6.9], [-2.03, 2.42, 7.44], [-12.13, 0.06, 7.49], [-12.13, 5.59, 7.85], [-2.02, 4.56, 8.61], [-2.02, 1.91, 9.78], [-12.13, 0.81, 10.51], [-12.13, 6.31, 10.72], [-2.02, 4.05, 10.9], [-12.13, 2.96, 11.61], [-12.13, 0.32, 12.9], [-12.13, 6.99, 13.65], [-2.02, 4.73, 13.82], [-12.13, 2.48, 13.98], [-2.02, 1.38, 14.74], [-12.13, 6.51, 16.02], [-2.02, 5.42, 16.78], [-12.13, 3.16, 16.94], [-2.02, 0.9, 17.11], [-2.02, 7.57, 17.86], [-2.02, 4.95, 19.13], [-12.1, 3.85, 19.89], [-1.99, 1.59, 20.03], [-2.01, 7.06, 20.23], [-12.09, 6.01, 20.96], [-12.02, 3.26, 22.16], [-2.01, 2.02, 22.95], [-4.26, 0.32, 23.09], [-12.02, 5.41, 23.36], [-1.51, 3.99, 24.23], [-8.09, 3.5, 6.9], [-10.11, 2.42, 7.44], [-8.09, 0.06, 7.49], [-8.09, 5.59, 7.85], [-10.11, 4.56, 8.61], [-10.11, 1.91, 9.78], [-8.09, 0.81, 10.51], [-8.09, 6.31, 10.72], [-10.11, 4.05, 10.9], [-8.08, 2.96, 11.61], [-8.08, 0.32, 12.9], [-8.08, 6.99, 13.65], [-10.11, 4.73, 13.82], [-8.08, 2.48, 13.98], [-10.11, 1.38, 14.74], [-8.08, 6.51, 16.02], [-10.11, 5.42, 16.78], [-8.08, 3.16, 16.94], [-10.11, 0.9, 17.11], [-10.11, 7.57, 17.86], [-10.12, 4.96, 19.1], [-8.09, 3.9, 19.86], [-10.1, 1.59, 20.07], [-10.14, 7.15, 20.18], [-8.12, 6.13, 20.79], [-8.06, 3.53, 22.2], [-10.13, 2.28, 23.13], [-1.99, 7.53, 23.23], [-8.13, 5.81, 23.16], [-9.98, 4.37, 24.12], [-11.17, 2.59, 43.45], [-3.25, 0.31, 43.45], [-0.92, 3.44, 43.5], [-4.97, 1.45, 43.48], [-1.82, 2.9, 41.95], [-2.35, 7.7, 41.94], [-3.55, 3.67, 41.96], [-1.9, 1.0, 41.96], [-11.14, 2.46, 40.29], [-3.14, 0.37, 40.29], [-0.97, 3.44, 40.29], [-5.01, 1.52, 40.28], [-1.83, 2.9, 38.66], [-2.37, 7.73, 38.66], [-3.56, 3.68, 38.66], [-1.93, 1.01, 38.66], [-11.14, 2.45, 37.02], [-3.14, 0.38, 37.02], [-0.96, 3.43, 37.03], [-5.01, 1.52, 37.02], [-1.83, 2.9, 35.39], [-2.37, 7.73, 35.39], [-3.56, 3.68, 35.39], [-1.93, 1.01, 35.39], [-11.14, 2.45, 33.75], [-3.14, 0.38, 33.75], [-0.96, 3.43, 33.75], [-5.01, 1.52, 33.75], [-1.83, 2.9, 32.11], [-2.37, 7.73, 32.11], [-3.56, 3.68, 32.11], [-1.93, 1.01, 32.11], [-11.14, 2.45, 30.48], [-3.14, 0.38, 30.48], [-0.96, 3.43, 30.48], [-5.01, 1.52, 30.48], [-1.85, 2.9, 28.87], [-0.34, 0.01, 28.84], [-3.56, 3.71, 28.83], [-1.94, 1.01, 28.8], [-11.18, 2.52, 27.17], [-3.01, 0.37, 27.0], [-0.99, 3.55, 27.3], [-4.92, 1.38, 27.36], [-1.95, 3.12, 25.76], [-0.2, 0.32, 25.58], [-3.71, 3.74, 25.62], [-1.77, 1.28, 25.46], [-3.76, 5.18, 43.45], [-7.96, 2.9, 43.45], [-5.64, 6.03, 43.5], [-9.68, 4.04, 43.48], [-6.54, 5.49, 41.95], [-5.04, 2.53, 41.94], [-8.26, 6.26, 41.96], [-6.61, 3.59, 41.96], [-3.73, 5.04, 40.29], [-7.85, 2.96, 40.29], [-5.69, 6.03, 40.29], [-9.73, 4.1, 40.28], [-6.55, 5.49, 38.66], [-5.06, 2.55, 38.66], [-8.27, 6.27, 38.66], [-6.64, 3.6, 38.66], [-3.72, 5.04, 37.02], [-7.86, 2.97, 37.02], [-5.68, 6.02, 37.03], [-9.73, 4.11, 37.02], [-6.55, 5.49, 35.39], [-5.06, 2.55, 35.39], [-8.27, 6.27, 35.39], [-6.64, 3.6, 35.39], [-3.72, 5.04, 33.75], [-7.86, 2.97, 33.75], [-5.68, 6.02, 33.75], [-9.73, 4.11, 33.75], [-6.55, 5.49, 32.11], [-5.06, 2.55, 32.11], [-8.27, 6.27, 32.11], [-6.64, 3.6, 32.11], [-3.72, 5.04, 30.48], [-7.86, 2.97, 30.48], [-5.68, 6.02, 30.48], [-9.73, 4.11, 30.48], [-6.55, 5.48, 28.84], [-5.04, 2.53, 28.91], [-8.26, 6.27, 28.84], [-6.63, 3.57, 28.8], [-3.7, 5.15, 27.23], [-7.94, 2.86, 27.22], [-5.67, 6.01, 27.16], [-9.74, 4.07, 27.3], [-6.58, 5.15, 25.68], [-5.07, 2.69, 26.13], [-8.2, 6.04, 25.59], [-6.68, 3.25, 25.58], [-8.48, 7.76, 43.45], [-12.68, 5.49, 43.45], [-8.33, 0.85, 43.5], [-2.27, 6.63, 43.48], [-9.23, 0.31, 41.95], [-9.76, 5.12, 41.94], [-10.96, 1.08, 41.96], [-11.33, 6.18, 41.96], [-8.45, 7.63, 40.29], [-12.57, 5.55, 40.29], [-8.38, 0.85, 40.29], [-2.32, 6.69, 40.28], [-9.24, 0.31, 38.66], [-9.78, 5.14, 38.66], [-10.97, 1.09, 38.66], [-11.36, 6.19, 38.66], [-8.44, 7.63, 37.02], [-12.57, 5.56, 37.02], [-8.37, 0.85, 37.03], [-2.32, 6.7, 37.02], [-9.24, 0.31, 35.39], [-9.78, 5.14, 35.39], [-10.97, 1.09, 35.39], [-11.36, 6.19, 35.39], [-8.44, 7.63, 33.75], [-12.57, 5.56, 33.75], [-8.37, 0.85, 33.75], [-2.32, 6.7, 33.75], [-9.24, 0.31, 32.11], [-9.78, 5.14, 32.11], [-10.97, 1.09, 32.11], [-11.36, 6.19, 32.11], [-8.44, 7.63, 30.48], [-12.57, 5.56, 30.48], [-8.37, 0.85, 30.48], [-2.32, 6.7, 30.48], [-9.23, 0.3, 28.86], [-9.77, 5.14, 28.88], [-10.95, 1.12, 28.8], [-11.36, 6.18, 28.86], [-8.36, 7.53, 27.1], [-12.61, 5.63, 27.21], [-8.29, 0.76, 27.25], [-2.32, 6.84, 27.09], [-9.22, 0.22, 25.73], [-9.82, 5.15, 25.76], [-10.74, 1.28, 25.48], [-11.38, 6.17, 25.63]], "relaxed_positions_A": [[-4.05, 3.5, 6.9], [-6.07, 2.42, 7.44], [-4.04, 0.06, 7.49], [-4.04, 5.59, 7.85], [-6.06, 4.56, 8.61], [-6.07, 1.91, 9.78], [-4.05, 0.81, 10.51], [-4.04, 6.31, 10.72], [-6.06, 4.05, 10.9], [-4.04, 2.96, 11.61], [-4.04, 0.32, 12.9], [-4.04, 6.99, 13.65], [-6.06, 4.73, 13.82], [-4.04, 2.48, 13.98], [-6.06, 1.38, 14.74], [-4.04, 6.51, 16.02], [-6.06, 5.42, 16.78], [-4.04, 3.16, 16.94], [-6.06, 0.9, 17.11], [-6.06, 7.57, 17.86], [-6.04, 4.95, 19.15], [-4.04, 3.86, 19.92], [-6.08, 1.64, 20.1], [-6.04, 7.12, 20.25], [-4.02, 5.99, 21.04], [-3.95, 3.39, 22.3], [-6.16, 2.51, 23.1], [-8.1, 0.23, 23.48], [-3.83, 5.32, 23.49], [-6.0, 5.06, 23.97], [-12.13, 3.5, 6.9], [-2.03, 2.42, 7.44], [-12.13, 0.06, 7.49], [-12.13, 5.59, 7.85], [-2.02, 4.56, 8.61], [-2.02, 1.91, 9.78], [-12.13, 0.81, 10.51], [-12.13, 6.31, 10.72], [-2.02, 4.05, 10.9], [-12.13, 2.96, 11.61], [-12.13, 0.32, 12.9], [-12.13, 6.99, 13.65], [-2.02, 4.73, 13.82], [-12.13, 2.48, 13.98], [-2.02, 1.38, 14.74], [-12.13, 6.51, 16.02], [-2.02, 5.42, 16.78], [-12.13, 3.16, 16.94], [-2.02, 0.9, 17.11], [-2.02, 7.57, 17.86], [-2.02, 4.93, 19.15], [-12.1, 3.82, 19.9], [-2.0, 1.56, 20.05], [-2.01, 7.04, 20.24], [-12.09, 5.99, 21.0], [-12.04, 3.24, 22.2], [-2.02, 2.02, 22.97], [-4.25, 0.27, 23.16], [-12.04, 5.38, 23.39], [-1.55, 4.01, 24.28], [-8.09, 3.5, 6.9], [-10.11, 2.42, 7.44], [-8.09, 0.06, 7.49], [-8.09, 5.59, 7.85], [-10.11, 4.56, 8.61], [-10.11, 1.91, 9.78], [-8.09, 0.81, 10.51], [-8.09, 6.31, 10.72], [-10.11, 4.05, 10.9], [-8.08, 2.96, 11.61], [-8.08, 0.32, 12.9], [-8.08, 6.99, 13.65], [-10.11, 4.73, 13.82], [-8.08, 2.48, 13.98], [-10.11, 1.38, 14.74], [-8.08, 6.51, 16.02], [-10.11, 5.42, 16.78], [-8.08, 3.16, 16.94], [-10.11, 0.9, 17.11], [-10.11, 7.57, 17.86], [-10.12, 4.94, 19.12], [-8.09, 3.87, 19.87], [-10.1, 1.57, 20.1], [-10.14, 7.13, 20.19], [-8.12, 6.1, 20.83], [-8.06, 3.48, 22.23], [-10.13, 2.26, 23.12], [-1.99, 7.53, 23.25], [-8.12, 5.76, 23.2], [-10.0, 4.34, 24.16], [-11.18, 2.57, 43.49], [-3.25, 0.29, 43.49], [-0.93, 3.42, 43.54], [-4.97, 1.43, 43.52], [-1.83, 2.88, 41.99], [-2.35, 7.68, 41.98], [-3.55, 3.65, 42.0], [-1.9, 0.98, 42.0], [-11.15, 2.43, 40.33], [-3.14, 0.35, 40.33], [-0.98, 3.42, 40.33], [-5.02, 1.49, 40.32], [-1.84, 2.88, 38.7], [-2.37, 7.71, 38.7], [-3.56, 3.66, 38.7], [-1.93, 0.99, 38.7], [-11.14, 2.43, 37.07], [-3.14, 0.36, 37.07], [-0.97, 3.41, 37.07], [-5.02, 1.5, 37.07], [-1.84, 2.88, 35.43], [-2.37, 7.71, 35.43], [-3.56, 3.66, 35.43], [-1.93, 0.99, 35.43], [-11.14, 2.43, 33.79], [-3.14, 0.36, 33.79], [-0.97, 3.41, 33.79], [-5.02, 1.5, 33.79], [-1.84, 2.88, 32.15], [-2.37, 7.71, 32.15], [-3.56, 3.66, 32.15], [-1.93, 0.99, 32.15], [-11.14, 2.43, 30.52], [-3.14, 0.36, 30.52], [-0.97, 3.41, 30.52], [-5.02, 1.5, 30.52], [-1.85, 2.88, 28.91], [-0.34, -0.01, 28.87], [-3.57, 3.68, 28.87], [-1.94, 0.98, 28.84], [-11.2, 2.49, 27.19], [-3.01, 0.36, 27.03], [-1.0, 3.53, 27.33], [-4.93, 1.34, 27.41], [-1.98, 3.11, 25.79], [-0.19, 0.31, 25.6], [-3.74, 3.7, 25.66], [-1.77, 1.27, 25.5], [-3.77, 5.16, 43.49], [-7.97, 2.88, 43.49], [-5.64, 6.01, 43.54], [-9.69, 4.02, 43.52], [-6.54, 5.46, 41.99], [-5.05, 2.51, 41.98], [-8.27, 6.24, 42.0], [-6.62, 3.57, 42.0], [-3.74, 5.02, 40.33], [-7.86, 2.94, 40.33], [-5.69, 6.0, 40.33], [-9.73, 4.08, 40.32], [-6.55, 5.47, 38.7], [-5.07, 2.53, 38.7], [-8.28, 6.25, 38.7], [-6.65, 3.58, 38.7], [-3.73, 5.02, 37.07], [-7.86, 2.95, 37.07], [-5.68, 6.0, 37.07], [-9.73, 4.09, 37.07], [-6.55, 5.47, 35.43], [-5.07, 2.53, 35.43], [-8.28, 6.25, 35.43], [-6.65, 3.58, 35.43], [-3.73, 5.02, 33.79], [-7.86, 2.95, 33.79], [-5.68, 6.0, 33.79], [-9.73, 4.09, 33.79], [-6.55, 5.47, 32.15], [-5.07, 2.53, 32.15], [-8.28, 6.25, 32.15], [-6.65, 3.58, 32.15], [-3.73, 5.02, 30.52], [-7.86, 2.95, 30.52], [-5.68, 6.0, 30.52], [-9.73, 4.09, 30.52], [-6.55, 5.46, 28.87], [-5.05, 2.5, 28.95], [-8.26, 6.24, 28.89], [-6.63, 3.55, 28.84], [-3.71, 5.12, 27.26], [-7.96, 2.84, 27.25], [-5.67, 5.98, 27.19], [-9.76, 4.05, 27.34], [-6.57, 5.1, 25.72], [-5.09, 2.65, 26.16], [-8.2, 5.98, 25.64], [-6.7, 3.2, 25.61], [-8.48, 7.74, 43.49], [-12.68, 5.47, 43.49], [-8.34, 0.83, 43.54], [-2.28, 6.61, 43.52], [-9.24, 0.29, 41.99], [-9.76, 5.09, 41.98], [-10.96, 1.06, 42.0], [-11.34, 6.16, 42.0], [-8.45, 7.61, 40.33], [-12.57, 5.53, 40.33], [-8.39, 0.83, 40.33], [-2.32, 6.67, 40.32], [-9.25, 0.29, 38.7], [-9.78, 5.12, 38.7], [-10.97, 1.07, 38.7], [-11.37, 6.16, 38.7], [-8.45, 7.61, 37.07], [-12.58, 5.54, 37.07], [-8.38, 0.82, 37.07], [-2.32, 6.68, 37.07], [-9.25, 0.29, 35.43], [-9.78, 5.12, 35.43], [-10.97, 1.07, 35.43], [-11.37, 6.16, 35.43], [-8.45, 7.61, 33.79], [-12.58, 5.54, 33.79], [-8.38, 0.82, 33.79], [-2.32, 6.68, 33.79], [-9.25, 0.29, 32.15], [-9.78, 5.12, 32.15], [-10.97, 1.07, 32.15], [-11.37, 6.16, 32.15], [-8.45, 7.61, 30.52], [-12.58, 5.54, 30.52], [-8.38, 0.82, 30.52], [-2.32, 6.68, 30.52], [-9.23, 0.27, 28.9], [-9.78, 5.12, 28.91], [-10.96, 1.1, 28.84], [-11.37, 6.16, 28.9], [-8.37, 7.49, 27.13], [-12.61, 5.61, 27.24], [-8.3, 0.73, 27.3], [-2.33, 6.82, 27.13], [-9.22, 0.21, 25.75], [-9.82, 5.11, 25.78], [-10.73, 1.26, 25.51], [-11.37, 6.15, 25.66]], "largest_force_eV_per_A": 0.025}, "run_times": ["structure search with the learned potential PET-MAD and D3 (234 atoms): 594 s on 16 vCPUs (AMD EPYC).", "r²SCAN+rVV10 potentials and edges of a bulk crystal in our DFT code, 2 runs (5 to 8 atoms): 5 s each on 16 vCPUs (AMD EPYC).", "HSE06 band edges of a bulk crystal in our DFT code, 2 runs (5 to 8 atoms): 8 to 9 s each on 16 vCPUs (AMD EPYC).", "r²SCAN+rVV10 relaxation of a slab in our DFT code, 5 runs (90 to 234 atoms): 60 to 496 s each on 16 vCPUs (AMD EPYC).", "r²SCAN+rVV10 single point of a slab in our DFT code, 5 runs (90 to 234 atoms): 77 to 529 s each on 16 vCPUs (Intel Xeon)."]}